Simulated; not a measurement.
{"series": "Local modes of C_B–H_i(0) across hosts", "what_changes": "the host", "about": "These values are gathered from the members' own records, and the series may have further members that aren't given here. A pair of members is compared in the methods that have both. The methods disagree on it if two put it in opposite orders, each by more than any stated margin, and it's otherwise too close to tell if one is within that margin. Signs are counted likewise. A percentage is null where the mean size is within the margin. Agreement between methods doesn't show that they're right.", "quantities": [{"quantity": "the harmonic wavenumber of the highest local vibrational mode of the defect's light atoms and their neighbours, in cm⁻¹", "methods_and_checks": ["Plane-wave PAW DFT in VASP, by finite displacements, in cells of 64 to 224 sites. Each method relaxes the defect itself, on one fixed lattice. A mode counts as local only outside the host's phonon bands, so a defect with none may still vibrate faster than one whose mode lies in a gap between them. Another method's value is for the mode that is highest in r²SCAN, though it may not be that method's own highest. It's r²SCAN's value times their ratio, which may be from a smaller cell or fewer k-points. A small v is a vacancy. For modes of H, r²SCAN passed a check against 43 measured lines, mostly stretches, in Si, Ge, III–V and II–VI compounds and oxides. Taking the anharmonic fundamental where one is given, it was 3.3% off on average and 12% at worst, and its changes between defects in one host were 15% off, with the right sign in all 61 that were over 3%. Ten of those stretches have only a harmonic value, which was 5% too high on average. With the same anharmonic shifts, HSE06 was about 4% off (mostly too high), PBEsol 6% (mostly too low) and RPBE 3%."], "members": [{"member": "bulk hexagonal BN", "note": "In r²SCAN it lies 101% above the host's phonon bands. The light atom with the largest share is H (93%), which is nearest to C at 1.09 Å.", "r²SCAN": 3104.0, "HSE06": 3146.0, "PBEsol": 2976.0, "RPBE": 3062.0}, {"member": "cubic BN", "note": "In r²SCAN it lies 114% above the host's phonon bands. The light atom with the largest share is H (94%), which is nearest to C at 1.07 Å and N at 1.26 Å.", "r²SCAN": 2807.0, "HSE06": 2801.0, "PBEsol": 2609.0, "RPBE": 2709.0}], "agreement": {"margin": 10.0, "all methods": {"on_each_member's_sign": {"agree": 2, "disagree": 0}, "on_each_pair's_order": {"agree": 1, "disagree": 0}}, "HSE06 against r²SCAN": {"on_each_member's_sign": {"agree": 2, "disagree": 0}, "on_each_pair's_order": {"agree": 1, "disagree": 0}, "mean_difference": 18.0, "mean_absolute_difference_as_percent_of_the_mean_size": 0.8, "mean_absolute_difference_in_changes_between_members_as_percent_of_their_mean_size": 16.2}, "PBEsol against r²SCAN": {"on_each_member's_sign": {"agree": 2, "disagree": 0}, "on_each_pair's_order": {"agree": 1, "disagree": 0}, "mean_difference": -163.0, "mean_absolute_difference_as_percent_of_the_mean_size": 5.5, "mean_absolute_difference_in_changes_between_members_as_percent_of_their_mean_size": 23.6}, "RPBE against r²SCAN": {"on_each_member's_sign": {"agree": 2, "disagree": 0}, "on_each_pair's_order": {"agree": 1, "disagree": 0}, "mean_difference": -70.0, "mean_absolute_difference_as_percent_of_the_mean_size": 2.4, "mean_absolute_difference_in_changes_between_members_as_percent_of_their_mean_size": 18.9}}}]}